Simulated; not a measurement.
{"material": "Fm-3m Pt(110) on I-42d ZnCN₂(110)", "family": "metals on semiconductors and insulators", "design": {"substrate": "ZnCN2", "film": "Pt", "fit": 1}, "method": "One abrupt interface between two stoichiometric slabs in vacuum, at 0 K, with the film strained to the substrate. Indices are on the axes of each space group's standard setting. Each crystal was relaxed beforehand in r²SCAN+rVV10 in VASP. The learned potential PET-MAD ranked its faces and endings, and with D3 chose the arrangement, and but for magnetic metals and some other magnets set the film's thinning and inner displacements and each slab's far face, which DFT holds as they are. r²SCAN+rVV10 in our DFT code (PAW, 480 eV, dipole correction) relaxed up to 6 Å on each side of the interface, and the same atoms of each slab alone, for up to three pairs of endings. The values are those of the pair with the highest work of separation less the cost of its two cuts, which is the potential's less what the bare slabs gain in DFT. Band edges are those of the unstrained bulk crystals in HSE06, plus any spin–orbit shift from r²SCAN in VASP, lined up by the atoms' potentials in each slab's middle, and followed to the interface along any field there.", "check_against_measurements": {"summary": "The barriers were compared with published measurements on 249 pairs, whatever face was measured and with a pair's two barriers related by its measured gap, and were 0.45 eV off for electrons and 0.53 for holes (root mean square), with the largest misses on wide gaps. Their differences between two substrates under one metal beat predicting none, though for electrons only narrowly without the gaps of over 5 eV, but those between two metals on one substrate didn't: they were 0.44 eV off against 0.38, though 70% of those measured at 0.2 eV or more had the right sign. The works were compared with those of 62 pairs, mostly from liquid drops on ceramics or glass and then raised by 28% (the median by which the solid metals' calculated surface energies exceed their liquids' measured surface tensions), and were 0.76 J/m² too high on average, most of all on nitrides, SiC and diamond, and their differences were worse than predicting none (1.04 against 0.54 J/m²). The dipole is unchecked. Where two metals' barriers were calculated to differ by 0.65 eV or more, the measured difference was typically a third of that, so a ranking of metals is the calculation's, and may not hold in real contacts. The 25 electron barriers that were calculated at 0.6 eV or less, with 1.5 eV or more for holes, were 0.5 eV too low on average. About a fifth of the library was added after this comparison: most of its magnets, ordered alloys and semimetals, every crystal of over 24 atoms, and those with Pr, Nd or a noble gas. Eleven electron barriers with those metals, seven of them Cr's, were then 0.77 eV off, or 0.43 without Cr on BN, which was 2.2 eV too low. Three more were stopped unfinished.", "properties": {"electron barrier": {"bar": "missed, with an error in a change of substrate of 0.63 eV, against a bar of 0.40 and 1.31 for predicting no change", "least_change_taken_as_resolved": "0.65 eV"}, "hole barrier": {"bar": "missed, with an error in a change of substrate of 0.80 eV, against a bar of 0.40 and 1.71 for predicting no change", "least_change_taken_as_resolved": "0.8 eV"}}, "failed": {"a barrier's change between two metals on one substrate": "an error of 0.44 eV, against a bar of 0.40 and 0.38 for predicting no change", "work of separation": "an error in a change of 1.04 J/m², against a bar of 0.45 and 0.54 for predicting no change"}}, "known_limit": "Against measurements of liquid metals on crystals with a gap, this method's works of separation did worse than predicting no change. They are those of ideal, clean faces, and can be many times the measured ones, above all on diamond, SiC and nitrides. Our DFT code often warns that a k-mesh, which is shifted off Γ, lacks the crystal's symmetry. For 107 bulk crystals with that warning, the HSE06 gaps were within 0.1 eV of VASP's. Its effect on the slabs is untested.", "warnings": ["Nothing tests how far the two crystals would react in time, or whether this interface could be grown. Other faces, endings or oxygen contents can give very different values."], "substrate": {"formula": "ZnCN2", "space_group": "I-42d", "lattice_lengths_A": [8.693, 8.693, 5.449], "face": "(110)", "cells_in_the_ending": 1, "outer_planes_before_relaxing": "N, ZnC at 0.5 Å, N₂ at 0.8 Å, ZnC at 1.1 Å", "on_the_relaxed_bare_face": "each element's outermost atom lies at a depth of 0.0 Å for N, 0.3 Å for C and 0.9 Å for Zn", "hse06_gap_eV": 4.92, "r2scan_rvv10_gap_without_spin_orbit_coupling_eV": 3.79, "spin_orbit_coupling_included": true, "bare_ionisation_energy_eV": 7.4, "bare_electron_affinity_eV": 2.48}, "film": {"formula": "Pt", "space_group": "Fm-3m", "lattice_lengths_A": [3.935, 3.935, 3.935], "face": "(110)", "cells_in_the_ending": 1, "outer_planes_before_relaxing": "Pt, Pt at 1.4 Å, Pt at 2.8 Å", "note": "The lattice lengths are the unstrained crystal's, and the bare levels the strained film's.", "bare_work_function_eV": 5.43}, "fit": "6 cells of Pt(110) on 2 of ZnCN₂(110), with [1-10] along [001], in 67.0 Å² and 150 atoms; the film is strained by +4.1% and −2.1% in the plane and −1.1% along its normal", "values": {"electron_barrier_eV": 2.8, "hole_barrier_eV": 2.12, "work_of_separation_J_per_m2": 1.18, "shortest_distance_across_A": 2.09, "interface_dipole_eV": 0.15}, "standard_errors": {}, "definitions": {"electron_barrier_eV": "The substrate's conduction edge less the Fermi level.", "hole_barrier_eV": "The Fermi level less the substrate's valence edge.", "work_of_separation_J_per_m2": "The energy to part the interface into two relaxed slabs, with the film still strained.", "shortest_distance_across_A": "The shortest distance between an atom of the substrate and one of the film.", "interface_dipole_eV": "How far joining raises the film's levels against the substrate's, from where a common vacuum level puts them."}, "search": ["the learned potential PET-MAD, with D3's dispersion, relaxed 32 placings, and has a work of separation of 1.17 J/m² for this one", "ZnCN₂ ends, before relaxing and in one cell of its face, in N, ZnC at 0.5 Å, N₂ at 0.8 Å, ZnC at 1.1 Å"], "other_endings": [], "bonding": "shortest distance across 2.09 Å (Pt–N, the film's atom first); contacts within 1.17 times their covalent radii and 0.7 Å of both atoms' shortest: Pt–N 6.0 per nm² at 2.09–2.31 Å, Pt–Zn 4.5 per nm² at 2.44–2.66 Å", "structure": {"cell_A": [[5.449, 0.0, 0.0], [0.0, 12.293, 0.0], [0.0, 0.0, 43.2]], "symbols": "N C Zn N N Zn C N N C Zn N N Zn C N N C Zn N N Zn C N N C Zn N N Zn C N N C Zn N N Zn C N N C Zn N N Zn C N N C Zn N N Zn C N N C Zn N N Zn C N N C Zn N N Zn C N N C Zn N N Zn C N N C Zn N N Zn C N N C Zn N N Zn C N Pt Pt Pt Pt Pt Pt Pt Pt Pt Pt Pt Pt Pt Pt Pt Pt Pt Pt Pt Pt Pt Pt Pt Pt Pt Pt Pt Pt Pt Pt Pt Pt Pt Pt Pt Pt Pt Pt Pt Pt Pt Pt Pt Pt Pt Pt Pt Pt Pt Pt Pt Pt Pt Pt", "substrate_atoms": 96, "positions_from_the_learned_potential_A": [[3.7, 1.43, 6.99], [4.8, 1.83, 7.22], [0.6, 4.11, 7.81], [0.51, 2.26, 7.43], [4.52, 5.27, 7.74], [2.04, 1.15, 7.87], [3.39, 4.94, 8.1], [2.29, 4.68, 8.53], [2.24, 1.42, 9.92], [3.36, 1.14, 10.32], [2.04, 4.97, 10.52], [4.48, 0.79, 10.67], [0.43, 3.85, 10.76], [0.66, 1.84, 11.01], [4.77, 4.22, 11.12], [3.67, 4.55, 11.53], [0.93, 1.61, 13.0], [2.04, 1.95, 13.38], [3.41, 4.33, 13.51], [3.16, 2.33, 13.71], [1.8, 5.41, 13.87], [4.77, 1.26, 14.07], [0.68, 5.02, 14.2], [5.02, 4.69, 14.59], [5.02, 1.46, 16.07], [0.68, 1.13, 16.45], [4.77, 4.89, 16.59], [1.8, 0.74, 16.79], [3.16, 3.81, 16.94], [3.41, 1.82, 17.14], [2.04, 4.2, 17.28], [0.93, 4.53, 17.66], [3.64, 1.66, 19.19], [4.76, 1.95, 19.57], [0.66, 4.28, 19.63], [0.43, 2.31, 19.91], [4.49, 5.35, 19.99], [2.05, 1.24, 20.32], [3.36, 5.04, 20.33], [2.23, 4.8, 20.73], [2.33, 1.32, 22.34], [3.49, 1.05, 22.65], [2.16, 4.89, 22.7], [4.62, 0.69, 22.9], [0.71, 3.79, 23.38], [0.9, 1.27, 23.75], [4.95, 4.02, 23.39], [3.75, 4.14, 23.53], [0.98, 7.58, 6.99], [2.07, 7.97, 7.22], [3.33, 10.26, 7.81], [3.23, 8.4, 7.43], [1.79, 11.42, 7.74], [4.77, 7.3, 7.87], [0.67, 11.08, 8.1], [5.01, 10.82, 8.53], [4.97, 7.56, 9.92], [0.64, 7.28, 10.32], [4.77, 11.12, 10.52], [1.76, 6.94, 10.67], [3.15, 9.99, 10.76], [3.39, 7.99, 11.01], [2.05, 10.37, 11.12], [0.94, 10.69, 11.53], [3.65, 7.76, 13.0], [4.77, 8.1, 13.38], [0.68, 10.48, 13.51], [0.43, 8.48, 13.71], [4.52, 11.55, 13.87], [2.04, 7.4, 14.07], [3.41, 11.17, 14.2], [2.29, 10.83, 14.59], [2.29, 7.61, 16.07], [3.41, 7.27, 16.45], [2.04, 11.04, 16.59], [4.52, 6.89, 16.79], [0.43, 9.96, 16.94], [0.68, 7.96, 17.14], [4.77, 10.35, 17.28], [3.65, 10.68, 17.66], [0.94, 7.73, 19.13], [2.05, 8.05, 19.51], [3.39, 10.42, 19.62], [3.16, 8.42, 19.85], [1.83, 11.55, 20.01], [4.78, 7.34, 20.15], [0.7, 11.16, 20.26], [5.03, 10.81, 20.59], [5.08, 7.49, 22.15], [0.68, 7.2, 22.67], [4.76, 11.01, 22.55], [1.74, 6.86, 23.22], [3.19, 9.85, 22.8], [3.53, 7.98, 23.34], [2.09, 10.28, 23.11], [1.0, 10.68, 23.48], [1.08, 7.27, 36.21], [2.43, 5.22, 35.1], [3.79, 7.27, 33.58], [2.42, 5.22, 32.23], [1.06, 7.27, 30.89], [2.41, 5.21, 29.52], [1.09, 7.3, 28.04], [2.49, 5.25, 26.75], [1.26, 7.24, 25.41], [1.08, 3.17, 36.21], [2.43, 1.12, 35.1], [3.79, 3.17, 33.58], [2.42, 1.12, 32.23], [1.06, 3.17, 30.89], [2.41, 1.13, 29.51], [1.07, 3.16, 28.1], [2.43, 1.15, 26.68], [1.04, 3.16, 25.44], [1.08, 11.37, 36.21], [2.43, 9.32, 35.1], [3.79, 11.37, 33.58], [2.42, 9.32, 32.23], [1.06, 11.36, 30.89], [2.42, 9.32, 29.51], [1.07, 11.37, 28.09], [2.53, 9.33, 26.68], [1.09, 11.45, 25.43], [3.8, 7.27, 36.21], [5.16, 5.22, 35.1], [1.06, 7.27, 33.58], [5.15, 5.22, 32.23], [3.78, 7.27, 30.89], [5.15, 5.21, 29.51], [3.81, 7.29, 28.24], [5.22, 5.23, 26.74], [3.99, 7.26, 25.6], [3.8, 3.17, 36.21], [5.16, 1.12, 35.1], [1.06, 3.17, 33.58], [5.15, 1.12, 32.23], [3.78, 3.17, 30.89], [5.14, 1.12, 29.51], [3.78, 3.16, 28.13], [5.13, 1.14, 26.71], [3.73, 3.24, 25.51], [3.8, 11.37, 36.21], [5.16, 9.32, 35.1], [1.06, 11.37, 33.58], [5.15, 9.32, 32.23], [3.78, 11.36, 30.89], [5.16, 9.32, 29.5], [3.79, 11.37, 28.19], [5.25, 9.34, 26.64], [3.82, 11.39, 25.54]], "relaxed_positions_A": [[3.7, 1.43, 6.99], [4.8, 1.83, 7.22], [0.6, 4.11, 7.81], [0.51, 2.26, 7.43], [4.52, 5.27, 7.74], [2.04, 1.15, 7.87], [3.39, 4.94, 8.1], [2.29, 4.68, 8.53], [2.24, 1.42, 9.92], [3.36, 1.14, 10.32], [2.04, 4.97, 10.52], [4.48, 0.79, 10.67], [0.43, 3.85, 10.76], [0.66, 1.84, 11.01], [4.77, 4.22, 11.12], [3.67, 4.55, 11.53], [0.93, 1.61, 13.0], [2.04, 1.95, 13.38], [3.41, 4.33, 13.51], [3.16, 2.33, 13.71], [1.8, 5.41, 13.87], [4.77, 1.26, 14.07], [0.68, 5.02, 14.2], [5.02, 4.69, 14.59], [5.02, 1.46, 16.07], [0.68, 1.13, 16.45], [4.77, 4.89, 16.59], [1.8, 0.74, 16.79], [3.16, 3.81, 16.94], [3.41, 1.82, 17.14], [2.04, 4.2, 17.28], [0.93, 4.53, 17.66], [3.63, 1.66, 19.19], [4.76, 1.96, 19.58], [0.65, 4.3, 19.64], [0.43, 2.32, 19.91], [4.47, 5.37, 19.97], [2.05, 1.27, 20.35], [3.34, 5.06, 20.33], [2.21, 4.82, 20.74], [2.33, 1.31, 22.36], [3.49, 1.04, 22.66], [2.13, 4.87, 22.74], [4.63, 0.67, 22.92], [0.71, 3.72, 23.39], [0.91, 1.24, 23.8], [4.94, 3.97, 23.4], [3.74, 4.13, 23.51], [0.98, 7.58, 6.99], [2.07, 7.97, 7.22], [3.33, 10.26, 7.81], [3.23, 8.4, 7.43], [1.79, 11.42, 7.74], [4.77, 7.3, 7.87], [0.67, 11.08, 8.1], [5.01, 10.82, 8.53], [4.97, 7.56, 9.92], [0.64, 7.28, 10.32], [4.77, 11.12, 10.52], [1.76, 6.94, 10.67], [3.15, 9.99, 10.76], [3.39, 7.99, 11.01], [2.05, 10.37, 11.12], [0.94, 10.69, 11.53], [3.65, 7.76, 13.0], [4.77, 8.1, 13.38], [0.68, 10.48, 13.51], [0.43, 8.48, 13.71], [4.52, 11.55, 13.87], [2.04, 7.4, 14.07], [3.41, 11.17, 14.2], [2.29, 10.83, 14.59], [2.29, 7.61, 16.07], [3.41, 7.27, 16.45], [2.04, 11.04, 16.59], [4.52, 6.89, 16.79], [0.43, 9.96, 16.94], [0.68, 7.96, 17.14], [4.77, 10.35, 17.28], [3.65, 10.68, 17.66], [0.94, 7.72, 19.12], [2.05, 8.06, 19.51], [3.39, 10.45, 19.63], [3.17, 8.44, 19.84], [1.82, 11.57, 20.0], [4.77, 7.36, 20.15], [0.7, 11.16, 20.27], [5.04, 10.8, 20.61], [5.04, 7.5, 22.14], [0.64, 7.19, 22.67], [4.74, 10.97, 22.59], [1.7, 6.83, 23.21], [3.15, 9.81, 22.75], [3.45, 7.94, 23.32], [2.07, 10.25, 23.11], [0.99, 10.66, 23.5], [1.1, 7.28, 36.2], [2.46, 5.24, 35.09], [3.81, 7.29, 33.57], [2.45, 5.24, 32.23], [1.08, 7.28, 30.88], [2.44, 5.23, 29.51], [1.11, 7.31, 28.07], [2.52, 5.26, 26.75], [1.25, 7.24, 25.44], [1.1, 3.19, 36.2], [2.46, 1.14, 35.09], [3.81, 3.19, 33.57], [2.45, 1.14, 32.23], [1.08, 3.19, 30.88], [2.44, 1.15, 29.49], [1.1, 3.18, 28.09], [2.46, 1.15, 26.68], [1.07, 3.18, 25.45], [1.1, 11.38, 36.2], [2.46, 9.33, 35.09], [3.81, 11.38, 33.57], [2.45, 9.33, 32.23], [1.08, 11.38, 30.88], [2.44, 9.34, 29.5], [1.1, 11.39, 28.1], [2.53, 9.34, 26.68], [1.1, 11.44, 25.44], [3.83, 7.28, 36.2], [5.18, 5.24, 35.09], [1.09, 7.29, 33.57], [5.17, 5.24, 32.23], [3.81, 7.28, 30.88], [5.18, 5.23, 29.51], [3.83, 7.31, 28.24], [5.24, 5.25, 26.74], [3.98, 7.28, 25.6], [3.83, 3.19, 36.2], [5.18, 1.14, 35.09], [1.09, 3.19, 33.57], [5.17, 1.14, 32.23], [3.81, 3.19, 30.88], [5.17, 1.15, 29.49], [3.82, 3.19, 28.13], [5.16, 1.15, 26.71], [3.76, 3.24, 25.5], [3.83, 11.38, 36.2], [5.18, 9.33, 35.09], [1.09, 11.38, 33.57], [5.17, 9.33, 32.23], [3.81, 11.38, 30.88], [5.19, 9.34, 29.5], [3.82, 11.38, 28.2], [5.26, 9.35, 26.67], [3.84, 11.4, 25.56]], "largest_force_eV_per_A": 0.066}, "run_times": ["structure search with the learned potential PET-MAD and D3 (150 atoms): 404 s on 16 vCPUs (AMD EPYC).", "r²SCAN+rVV10 potentials and edges of a bulk crystal in our DFT code (16 atoms): 10 s on 16 vCPUs (AMD EPYC).", "HSE06 band edges of a bulk crystal in our DFT code (16 atoms): 15 s on 16 vCPUs (AMD EPYC).", "r²SCAN+rVV10 relaxation of a slab in our DFT code, 3 runs (54 to 150 atoms): 70 to 387 s each on 16 vCPUs (AMD EPYC).", "r²SCAN+rVV10 single point of a slab in our DFT code, 3 runs (54 to 150 atoms): 95 to 533 s each on 16 vCPUs (AMD EPYC, Intel Xeon)."]}